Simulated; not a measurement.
{"property": "local vibrational modes of a defect", "host": "monoclinic HfO₂", "formula": "HfO2", "defect": "C on a site of O paired with Zr on a site of Hf", "symbol": "C_O–Zr_Hf", "charge": "+3", "space_group_of_the_host": "P2_1/c", "series": ["Local modes of C on a site of O paired with another defect, in monoclinic HfO₂", "Local modes of C_O–Zr_Hf in monoclinic HfO₂, by charge", "Local modes of C_O–Zr_Hf(+3) across hosts"], "method": "Every value is calculated by DFT, and not measured, in the plane-wave PAW program VASP 6.6.1, and is in the meta-GGA r²SCAN unless it's under another method's name. The cell has 96 sites, on the lattice of r²SCAN in our DFT code, with one mean-value k-point, a cutoff of 500 eV and the PAW files C_GW_new, Hf_sv_GW, O_GW_new and Zr_sv_GW. Its charge has a uniform background, and its forces no correction for that. Each run began with a rough one in PBEsol, from neutral atoms, whose mismatch in charge can set off a BRMIX warning there. The form and spin that it starts from were the lowest at this charge in HSE06, in a search of many sites, shapes and spins in our DFT code, on an earlier build, in which this charge is stable for some Fermi levels. That leaves out states whose carrier spreads into the host's bands. Such a search misses a lower form in about 4% of cases. r²SCAN relaxed that start, and moved the light atom (C#1) by ±0.02 Å along three axes. The other force constants began as the perfect supercell's in r²SCAN, with guessed springs for new bonds. Those that a local mode needs were then calculated, by further moves along it, until at least 95% of it lay along calculated moves. That analysis is by our own code. To compare methods, the screened hybrid HSE06 and the GGAs PBEsol and RPBE were each set to relax the defect in that cell, and to move it there along the highest of those modes, up to three (only the highest of a degenerate set), allowing for a small change in their shape. All keep that one lattice. Each method's own would change its values. There is no dispersion term, spin–orbit coupling, temperature or zero-point expansion of the lattice.", "lab_check": "For modes of heavier atoms, r²SCAN passed a check against 45 measured lines in semiconductors, with none in an oxide. It found no mode for one. Its harmonic values of the rest were 2.0% off on average and 9% at worst, and its changes between defects in one host were 8% off, with the right sign in 269 of the 270 that were over 3%. HSE06 was about 2% off, and PBEsol and RPBE 3 to 4% too low. Over both H and heavier atoms, 45 isotope shifts were 4.6% off. Most of the measured lines were read in abstracts, reviews and tables, and no mode in a gap of the host's bands was among them.", "known_error": "In 95 defects in oxides, nitrides and other crystals with wide gaps, a cell of about twice this size changed local modes by 0.5% on average and 2.6% at most, but for one that relaxed otherwise. A 2×2×2 k-mesh changed those of about 120 defects by 0.2% on average and 3% at most. Harder PAW files at 950 eV changed 115 defects' modes by 0.5% on average and 7% at most. Moving every atom changed three defects' by at most 0.2%. A mode near a band's edge can count as local in one cell and not in another, and one can be missed if it's weakly localised, above all in a gap, or if it lies mostly on a displaced neighbour. Under 1,000 cm⁻¹ HSE06's values, which come from its forces, are now and then rough. ", "definitions": "A local mode here lies outside the perfect crystal's phonon bands (over 1% above their top, or in a gap and 2.5% clear of them), and has at least 30% of its kinetic energy on the light atoms and their neighbours. The defect's other atoms may have modes of their own, which are given apart, and only where they were calculated and lie over 2% above the bands. The point group is that of the atoms within about 3 Å of the defect, to 0.05 Å. Modes that it makes degenerate are given as one, at their mean, since the cell's shape and its k-points can split them, and can lower the point group too. Wavenumbers are harmonic unless they're called anharmonic, and are for each element's commonest isotope. Whether a mode shows in infrared absorption or Raman scattering isn't calculated. A light atom's force constants and own wavenumbers are with every other atom held, along its three principal axes, and aren't lines of a spectrum. Its quartiles are those of the wavenumbers among which its kinetic energy along that axis is shared once all atoms move. Inside the host's bands these are rough, since they rest mostly on the perfect crystal's force constants, and are no sharp lines. A small v is a vacancy.", "structure_in_r²SCAN": {"shape": "One C lies between the sites, with 2 O at 1.39 to 1.41 Å, 2 Hf at 2.32 to 2.46 Å and 1 Zr at 2.64 Å. One Zr lies on a 7-fold site of Hf, with 6 O at 2.02 to 2.22 Å and 1 C at 2.64 Å. A 3-fold site of O is empty, 1.05 Å from the C and 2.20 Å from the Zr. Those two atoms are 2.64 Å apart. Of the host's other atoms, these have drawn apart: Hf–O from 2.14 to 3.10 Å.", "point_group": "C1", "atoms_Å": {"C#1": "0.000 0.000 0.000", "O#2": "-0.061 0.173 -1.375", "O#3": "0.174 1.190 0.743", "Hf#4": "-1.939 0.674 1.072", "Hf#5": "1.343 -1.964 0.606", "Zr#6": "-1.320 -1.648 -1.580"}, "largest_force_left_eV/Å": 0.008}, "electrons_in_r²SCAN": {"net_spin_μB": 1, "moments_in_the_atoms'_spheres_μB": {"C#1": 0.36, "O#2": 0.09, "O#3": 0.07, "Hf#4": 0.12, "Hf#5": 0.07}, "least_gap_within_one_spin_at_the_k_point_eV": 2.97, "energies_of_other_net_spins_above_it_unrelaxed_eV": {"3 μB": 4.55}}, "top_of_the_host's_phonon_bands_in_r²SCAN": "820 cm⁻¹, from the force constants of a perfect cell of 144 sites. Those lack the long-range field of the longest longitudinal optical waves, which may lie higher, or in a gap. Without that field a gap among the optical bands can also close, and a mode in it then isn't listed.", "local_modes": [{"r²SCAN_wavenumber_cm⁻¹": 1032, "degeneracy": 1, "lies": "26% above the host's phonon bands", "shares_of_its_kinetic_energy": {"C#1": 0.6, "O#2": 0.3, "O#3": 0.08}, "moves_for_a_longest_of_1": {"C#1": "-0.16 -0.65 0.74", "O#2": "0.06 0.23 -0.56", "O#3": "0.08 0.31 0.03"}, "changes_of_bonds_with_those_moves": {"C#1–O#2": 1.39, "C#1–O#3": 0.46, "C#1–Hf#4": -0.29, "C#1–Hf#5": -0.63}, "isotopes_in_r²SCAN": [{"change": "¹³C in place of ¹²C at C#1", "wavenumber_cm⁻¹": 1008, "shift_cm⁻¹": -24.2}, {"change": "¹⁸O in place of ¹⁶O at O#2", "wavenumber_cm⁻¹": 1015, "shift_cm⁻¹": -16.9}], "by_method_cm⁻¹": {"r²SCAN": 1032, "HSE06": 1083, "PBEsol": 1028, "RPBE": 1014}, "methods'_range_as_%_of_their_mean": 6.6}, {"r²SCAN_wavenumber_cm⁻¹": 929, "degeneracy": 1, "lies": "13% above the host's phonon bands", "motion": "It mainly stretches O#3–C#1.", "shares_of_its_kinetic_energy": {"C#1": 0.64, "O#3": 0.26, "O#2": 0.05}, "moves_for_a_longest_of_1": {"C#1": "-0.10 -0.71 -0.70", "O#2": "0.02 0.01 0.24", "O#3": "0.17 0.49 0.18"}, "changes_of_bonds_with_those_moves": {"C#1–O#2": -0.85, "C#1–O#3": 1.5, "C#1–Hf#4": 0.46, "C#1–Hf#5": -0.34, "C#1–Zr#6": -0.93}, "isotopes_in_r²SCAN": [{"change": "¹³C in place of ¹²C at C#1", "wavenumber_cm⁻¹": 906, "shift_cm⁻¹": -23.2}, {"change": "¹⁸O in place of ¹⁶O at O#3", "wavenumber_cm⁻¹": 916, "shift_cm⁻¹": -13.6}], "by_method_cm⁻¹": {"r²SCAN": 929, "HSE06": 1001, "PBEsol": 950, "RPBE": 927}, "methods'_range_as_%_of_their_mean": 7.8}], "light_atoms_in_r²SCAN": [{"atom": "C#1", "neighbours_Å": {"O#2": 1.387, "O#3": 1.413, "Hf#4": 2.315, "Hf#5": 2.455, "Zr#6": 2.637}, "principal_axes": [{"axis": "-0.20 -0.55 0.81", "force_constant_eV/Å²": 31.4, "own_wavenumber_cm⁻¹": 843, "quartiles_cm⁻¹": [420, 1030, 1030]}, {"axis": "0.13 0.81 0.58", "force_constant_eV/Å²": 26.8, "own_wavenumber_cm⁻¹": 779, "quartiles_cm⁻¹": [350, 930, 930]}, {"axis": "0.97 -0.22 0.09", "force_constant_eV/Å²": 10.3, "own_wavenumber_cm⁻¹": 483, "quartiles_cm⁻¹": [430, 500, 520]}]}], "bonds_by_method_Å": {"mean from C#1 to O#2 and O#3": {"r²SCAN": 1.4, "HSE06": 1.386, "PBEsol": 1.394, "RPBE": 1.405}}, "host_crystal": {"primitive_cell_Å": ["5.1136 0.0000 -0.0068", "0.0000 5.1816 0.0000", "-0.8647 0.0000 5.2237"], "supercell_matrices": {"96 sites": [[0, 0, -2], [2, 0, 1], [-1, -2, 0]]}}, "run_times": ["r²SCAN relaxation, force constants and local modes, in VASP, in the small cell (96 atoms): 5,658 s on 32 vCPUs (AMD EPYC).", "HSE06 relaxation and displacements, in VASP, in the small cell (96 atoms): 13,476 s on 32 vCPUs (AMD EPYC).", "PBEsol relaxation and displacements, in VASP, in the small cell (96 atoms): 950 s on 32 vCPUs (AMD EPYC).", "RPBE relaxation and displacements, in VASP, in the small cell (96 atoms): 899 s on 32 vCPUs (AMD EPYC).", "r²SCAN single point at another spin, in VASP, in the small cell (96 atoms): 372 s on 32 vCPUs (AMD EPYC)."]}